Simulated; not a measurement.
{"property": "ideal tensile strength", "host": "GaSb", "host_structure": "zinc-blende", "load": "tension along [1 1 0]", "series": ["Ideal strengths of zinc-blende GaSb", "The ideal strength of zinc-blende crystals in tension along [1 1 0]"], "definition": "The crystal is stretched along [1 1 0], which is z, with its atoms and the other five stresses relaxed. The x axis is along [0 0 1]. The ideal strength is the first peak of the true stress against the engineering strain, along a path that keeps the cell's periodicity and the symmetry that the load leaves. It is an upper bound for a crystal with no defects, and real ones usually fail far below it.", "method": "r²SCAN, PBEsol and RPBE each relaxed the crystal and followed its own path, in VASP 6.6.1 (a patched build), in a cell of 2 atoms with 4,096 k-points and Gaussian smearing of 0.1 eV. All values are from plane waves to 600 eV and the PAW datasets Ga_h and Sb_d_GW. Stresses were corrected for the basis's Pulay stress. An optimiser of ours relaxed whatever the load's symmetry leaves free, until what was left should change the stress by about 1% or 0.02 GPa, though a point, even the peak, can be some 6% high where the crystal is about to give way. The highest point was then nudged, within that symmetry, and relaxed again more tightly. A fall of under 2% or 0.03 GPa isn't counted as a peak. The peak is the highest calculated point, so its strain can be off by half a step, and its stress can be about 2% low. HSE06 is a single point at r²SCAN's peak, on 125 k-points. Its stress is the slope of its energy along that path, with r²SCAN's change to the finer mesh added, so it only estimates its own peak. The runs had no spin, and at the highest stress a start from parallel moments found no lower state. r²SCAN's path was tested near its highest stress, and further back if it was unstable there. The test took the phonons by finite displacements (Phonopy), at the 16 wavevectors of a supercell of 32 atoms with 32 k-points, and long waves in every direction from the elastic constants under that stress. It misses instabilities at other wavevectors, and any that has healed by that strain. Wavevectors are in the conventional cell's reciprocal vectors. Gaps are those on the k-mesh. There is no spin–orbit coupling, zero-point motion or temperature.", "known_errors": "On the cases calculated so far, the main method missed its check against published measurements, most of them taken from abstracts or at second hand: the limit in tension should be at least the strength of the best whiskers, nanowires and sheets, and was 2.4 times that at the median of 31 axes. But it was over 10% below in 5, mostly fcc metals along [1 1 0], whose measurements are themselves doubtful. Over all, the order was right in 84% of the pairs whose measurements differ by over 30%. In a sample of cases, a finer k-mesh with less smearing moved most peaks by under 1%, but several metals' by up to 7%. Where a curve pauses, the mesh can also decide whether that pause counts as the first peak, and so change the value severalfold. Single points in a second code, our DFT code, on the same structures gave most peak stresses within 2%, and all over 1 GPa within 6%. Where PBEsol's peak was estimated in the same way as HSE06's, as a test, it missed that functional's own by 1% at the median, but by over 10% in a few cases.", "doubts": ["Some of these results are doubtful; see the notes after them."], "peak_stress_GPa": {"r2SCAN": 9.41, "PBEsol": 7.88, "RPBE": 7.66, "HSE06": 9.85}, "agreement": "The methods span 2.19 GPa, or 25% of their mean size.", "strain_at_the_peak_percent": {"r2SCAN": 22.5, "PBEsol": 18.8, "RPBE": 22.5}, "how_the_path_ends": {"r2SCAN, PBEsol and RPBE": "The stress passes through a smooth peak."}, "earlier_instability": "In r²SCAN no tested phonon or long wave is clearly unstable at a strain of 17.5%, where the stress is 96% of its highest.", "peak_stress_over_modulus_under_this_load_r2SCAN": 0.106, "unstrained_crystal": {"space_group": "F-43m (216)", "conventional_cell_to_which_the_indices_refer": {"r2SCAN": {"a_ang": 6.135}, "PBEsol": {"a_ang": 6.113}, "RPBE": {"a_ang": 6.283}}, "modulus_under_this_load_from_the_elastic_constants_r2SCAN_GPa": 89, "the_same_from_a_parabola_through_the_path's_first_three_points_r2SCAN_GPa": 88, "structure_r2SCAN": {"cell_ang": [[3.068, -2.169, 2.169], [3.068, 2.169, 2.169], [0.0, 0.0, 4.338]], "atoms_ang": ["Ga 0.000 0.000 0.000", "Sb 1.534 0.000 2.169"]}}, "path_r2SCAN": {"columns": ["strain_percent", "stress_GPa", "energy_meV_per_atom", "volume_change_percent", "strain_along_x_percent", "strain_along_y_percent", "the_Ga–Sb_bond_that_stretches_most_ang", "gap_eV"], "rows": ["0.0 | 0.01 | 0.0 | 0.0 | 0.0 | 0.0 | 2.657 | 0.38", "1.0 | 0.86 | 0.8 | 0.5 | -0.4 | 0.0 | 2.666 | 0.3", "2.5 | 2.06 | 4.7 | 1.4 | -1.0 | 0.0 | 2.68 | 0.23", "5.0 | 3.86 | 18.0 | 2.7 | -2.2 | -0.1 | 2.706 | 0.21", "7.5 | 5.35 | 38.2 | 3.8 | -3.3 | -0.1 | 2.733 | 0.06", "10.0 | 6.62 | 64.2 | 5.0 | -4.5 | 0.0 | 2.761 | 0.0", "12.5 | 7.63 | 94.6 | 6.0 | -5.7 | 0.0 | 2.789 | 0.0", "15.0 | 8.45 | 128.6 | 6.9 | -7.1 | 0.1 | 2.819 | 0.0", "17.5 | 9.05 | 165.1 | 7.7 | -8.5 | 0.2 | 2.85 | 0.0", "20.0 | 9.38 | 202.4 | 8.0 | -10.3 | 0.3 | 2.879 | 0.0", "20.6 | 9.37 | 211.5 | 7.8 | -11.0 | 0.3 | 2.883 | 0.0", "21.2 | 9.38 | 220.9 | 7.6 | -11.6 | 0.4 | 2.888 | 0.0", "22.5 | 9.41 | 239.6 | 7.2 | -12.9 | 0.5 | 2.899 | 0.0", "25.0 | 9.39 | 276.0 | 6.4 | -15.2 | 0.4 | 2.922 | 0.0", "27.5 | 9.2 | 310.9 | 4.8 | -18.1 | 0.4 | 2.941 | 0.0"]}, "tests_of_stability_r2SCAN": {"columns": ["strain_percent", "lowest_phonon", "stiffness_of_the_softest_long_wave_GPa"], "rows": ["17.5 | 1.46 THz at q = (0, 0.5, -0.5) | 5.2"]}, "path_PBEsol_strain_percent_and_stress_GPa": "0.0 0.01; 1.0 0.79; 2.5 1.91; 5.0 3.52; 7.5 4.92; 10.0 6.08; 12.5 7.02; 15.0 7.61; 17.5 7.78; 18.8 7.88; 20.0 7.79; 20.6 7.7; 21.2 7.27; 22.5 6.84", "path_RPBE_strain_percent_and_stress_GPa": "0.0 -0.03; 1.0 0.68; 2.5 1.65; 5.0 3.07; 7.5 4.24; 10.0 5.25; 12.5 6.06; 15.0 6.7; 17.5 7.15; 20.0 7.46; 22.5 7.66; 25.0 7.65; 27.5 7.51; 30.0 7.32", "at_the_highest_stress_r2SCAN": {"space_group": "Imm2 (44)", "stresses_xx_yy_zz_yz_xz_xy_GPa_tension_positive": [-0.01, 0.0, 9.41, 0.0, 0.0, 0.0], "bonds_in_the_cell_with_their_lengths_unstrained_and_here_ang": ["2 Ga–Sb: 2.66 to 2.90", "2 Ga–Sb: 2.66 to 2.65"], "structure": {"cell_ang": [[2.673, -2.179, 2.657], [2.673, 2.179, 2.657], [0.0, 0.0, 5.314]], "atoms_ang": ["Ga 0.089 0.000 0.000", "Sb 1.247 0.000 2.657"]}}, "gaps_there_on_HSE06's_mesh_eV": {"HSE06": 0.0, "r2SCAN": 0.0}, "notes_on_the_results": {"doubts": ["HSE06's estimate is rough, since on its coarser k-mesh the same estimate of r²SCAN's own stress is 20% off."]}, "run_times": ["r²SCAN relaxation of the crystal, in VASP (2 atoms): 235 s on 16 vCPUs (AMD EPYC).", "r²SCAN relaxations along the path, in VASP, 4 runs (2 atoms): 594 to 1,593 s each on 16 vCPUs (AMD EPYC).", "r²SCAN single point at the peak, and a trial of moments, in VASP (2 atoms): 506 s on 16 vCPUs (AMD EPYC).", "HSE06 single point at the peak, in VASP (2 atoms): 1,484 s on 32 vCPUs (AMD EPYC).", "r²SCAN single point at the peak, in VASP (2 atoms): 45 s on 16 vCPUs (AMD EPYC).", "r²SCAN phonons and stiffness of the unstrained crystal, in VASP (32 atoms): 6,868 s on 32 vCPUs (Intel Xeon).", "r²SCAN phonons and stiffness of the strained crystal, in VASP (32 atoms): 20,975 s on 32 vCPUs (AMD EPYC).", "PBEsol relaxation of the crystal, in VASP (2 atoms): 38 s on 16 vCPUs (AMD EPYC).", "PBEsol relaxations along the path, in VASP, 2 runs (2 atoms): 281 to 1,309 s each on 16 vCPUs (AMD EPYC).", "RPBE relaxation of the crystal, in VASP (2 atoms): 53 s on 16 vCPUs (AMD EPYC).", "RPBE relaxations along the path, in VASP (2 atoms): 1,036 s on 16 vCPUs (Intel Xeon)."]}